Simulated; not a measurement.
{"material": "I-4 InPS₄(100) on Pmc2₁ AlInN₂(100) [wurtzite (11-20)]", "family": "junctions of semiconductors and insulators", "design": {"substrate": "AlInN2", "film": "InPS4", "fit": 1}, "method": "One abrupt interface between two stoichiometric slabs in vacuum, at 0 K, with the film strained to the substrate. Indices are on the axes of each space group's standard setting. Each crystal was relaxed beforehand in r²SCAN+rVV10 in VASP. The learned potential PET-MAD ranked its faces and endings, and with D3 chose the arrangement, and but for magnetic metals and some other magnets set the film's thinning and inner displacements and each slab's far face, which DFT holds as they are. r²SCAN+rVV10 in our DFT code (PAW, 480 eV, dipole correction) relaxed up to 6 Å on each side of the interface, and the same atoms of each slab alone, for up to three pairs of endings. The values are those of the pair with the highest work of separation less the cost of its two cuts, which is the potential's less what the bare slabs gain in DFT. Band edges are those of the unstrained bulk crystals in HSE06, plus any spin–orbit shift from r²SCAN in VASP, lined up by the atoms' potentials in each slab's middle, and followed to the interface along any field there.", "check_against_measurements": {"summary": "The valence offsets were compared with published measurements on 103 pairs, whatever face was measured, and the conduction offsets on 40, many of them derived from measured gaps. They were 0.91 and 0.93 eV off (root mean square). Half of the valence offsets were within 0.38 eV, but 19 missed by over 1 eV, and the worst by 3.9 eV. Sorted afterwards, those with a face that is said to be made neutral by a partly filled plane, or with a warning of a field, did no better than predicting no change, and those with a gap of over 6 eV were about 1.2 eV off. The work and the dipole are unchecked. About a fifth of the library was added after this comparison: most of its magnets, ordered alloys and semimetals, every crystal of over 24 atoms, and those with Pr, Nd or a noble gas.", "properties": {"valence offset": {"bar": "missed, with a mean error in a change of 0.92 eV, against a bar of 0.35 and 1.76 for predicting no change", "least_change_taken_as_resolved": "0.95 eV"}, "conduction offset": {"bar": "missed, with a mean error in a change of 0.70 eV, against a bar of 0.35 and 1.42 for predicting no change", "least_change_taken_as_resolved": "0.95 eV"}}}, "known_limit": "Our DFT code often warns that a k-mesh, which is shifted off Γ, lacks the crystal's symmetry. For 107 bulk crystals with that warning, the HSE06 gaps were within 0.1 eV of VASP's. Its effect on the slabs is untested.", "warnings": ["Under this face, AlInN₂'s ordered cell has planes with unlike shares of In and Al, where a random alloy's are alike. So its bare levels and the values belong to this ordering and ending, and needn't be the alloy's.", "AlInN₂ is a small ordered cell, which stands for a crystal whose mixed atoms are usually disordered. Its gap and band edges may differ from a random one's by a few tenths of an eV.", "Nothing tests how far the two crystals would react in time, or whether this interface could be grown. Other faces, endings or oxygen contents can give very different values."], "caution": "Some of these results are doubtful; see the notes after them.", "substrate": {"formula": "AlInN2", "space_group": "Pmc2_1", "lattice_lengths_A": [3.288, 5.762, 5.368], "face": "(100)", "cells_in_the_ending": 1, "outer_planes_before_relaxing": "In₂N₂, Al₂N₂ at 1.6 Å", "on_the_relaxed_bare_face": "each element's outermost atom lies at a depth of 0.0 Å for N, 0.0 Å for In and 1.6 Å for Al", "hse06_gap_eV": 2.51, "r2scan_rvv10_gap_without_spin_orbit_coupling_eV": 1.75, "spin_orbit_coupling_included": true, "bare_ionisation_energy_eV": 5.72, "bare_electron_affinity_eV": 3.2}, "film": {"formula": "InPS4", "space_group": "I-4", "lattice_lengths_A": [5.637, 5.637, 9.058], "face": "(100)", "cells_in_the_ending": 1, "outer_planes_before_relaxing": "S₂, InP at 1.3 Å, S₂ at 2.6 Å, S₂ at 2.9 Å (the cut goes through a plane of S₃, and leaves it partly filled, with S₂)", "on_the_relaxed_bare_face": "each element's outermost atom lies at a depth of 0.0 Å for S, 1.1 Å for P and 2.0 Å for In", "note": "The lattice lengths are the unstrained crystal's, and the bare levels the strained film's.", "hse06_gap_eV": 3.47, "r2scan_rvv10_gap_without_spin_orbit_coupling_eV": 2.81, "spin_orbit_coupling_included": true, "bare_ionisation_energy_eV": 7.25, "bare_electron_affinity_eV": 3.78}, "fit": "2 cells of InPS₄(100) on 3 of AlInN₂(100), with [010] along [001], in 92.8 Å² and 228 atoms; the film is strained by −4.6% and −4.8% in the plane and +4.3% along its normal", "values": {"valence_offset_eV": -0.53, "conduction_offset_eV": 0.42, "work_of_separation_J_per_m2": 0.77, "shortest_distance_across_A": 1.64, "interface_dipole_eV": 1.0, "alignment": "straddling (type I), with the lower conduction edge in AlInN₂ and the higher valence edge in AlInN₂"}, "standard_errors": {}, "definitions": {"valence_offset_eV": "The film's valence edge less the substrate's.", "conduction_offset_eV": "The film's conduction edge less the substrate's.", "work_of_separation_J_per_m2": "The energy to part the interface into two relaxed slabs, with the film still strained.", "shortest_distance_across_A": "The shortest distance between an atom of the substrate and one of the film.", "interface_dipole_eV": "How far joining raises the film's levels against the substrate's, from where a common vacuum level puts them."}, "search": ["the learned potential PET-MAD, with D3's dispersion, relaxed 32 placings of 2 pairs of endings, and has a work of separation of 0.76 J/m² for this one", "AlInN₂ ends, before relaxing and in one cell of its face, in In₂N₂, Al₂N₂ at 1.6 Å", "InPS₄ ends, before relaxing and in one cell of its face, in S₂, InP at 1.3 Å, S₂ at 2.6 Å, S₂ at 2.9 Å (the cut goes through a plane of S₃, and leaves it partly filled, with S₂)", "AlInN₂'s indices are on its ordered cell's axes, and its (100) is the (11-20) face of its parent wurtzite"], "other_endings": ["in the same DFT with AlInN₂ ending in Al₂N₂, In₂N₂ at 1.6 Å, which ranks 0.08 J/m² behind: valence offset +0.41 eV, conduction offset +1.36 eV, dipole +0.86 eV and work of separation 0.70 J/m², with a bare ionisation energy of 6.79 eV for AlInN₂ and S–N nearest across (its joined cell's furthest atom, of In, moved 2.87 Å; less sure, for a rearranged joined cell)"], "bonding": "shortest distance across 1.64 Å (S–N, the film's atom first); contacts within 1.17 times their covalent radii and 0.7 Å of both atoms' shortest: S–N 2.2 per nm² at 1.64–1.72 Å, S–In 2.2 per nm² at 2.52–2.76 Å, In–In 2.2 per nm² at 2.85–2.89 Å", "structure": {"cell_A": [[5.368, 0.0, 0.0], [0.0, 17.286, 0.0], [0.0, 0.0, 53.76]], "symbols": "Al Al N N In In N N Al Al N N In In N N Al Al N N In In N N Al Al N N In In N N Al Al N N In In N N Al Al N N In In N N Al Al N N In In N N Al Al N N In In N N Al Al N N In In N N Al Al N N In In N N Al Al N N In In N N Al Al N N In In N N Al Al N N In In N N Al Al N N In In N N Al Al N N In In N N Al Al N N In In N N Al Al N N In In N N Al Al N N In In N N S S In P S S S S In P S S S S In P S S S S In P S S S S In P S S S S In P S S S S In P S S S S In P S S S S In P S S S S In P S S S S In P S S S S In P S S S S In P S S S S In P S S", "substrate_atoms": 144, "positions_from_the_learned_potential_A": [[2.76, 3.59, 7.24], [0.07, 2.18, 7.24], [4.51, 3.67, 6.92], [1.82, 2.1, 6.92], [5.34, 4.79, 8.51], [2.66, 0.98, 8.51], [2.15, 4.67, 8.63], [4.83, 1.09, 8.63], [2.7, 3.79, 10.26], [0.02, 1.97, 10.26], [4.59, 3.68, 10.22], [1.9, 2.08, 10.22], [0.0, 4.75, 11.88], [2.69, 1.01, 11.88], [2.19, 4.67, 11.88], [4.87, 1.09, 11.88], [2.7, 3.81, 13.52], [0.01, 1.96, 13.52], [4.57, 3.65, 13.52], [1.89, 2.11, 13.52], [0.0, 4.75, 15.17], [2.69, 1.01, 15.17], [2.19, 4.67, 15.17], [4.87, 1.09, 15.17], [2.7, 3.81, 16.81], [0.01, 1.96, 16.81], [4.57, 3.65, 16.81], [1.89, 2.11, 16.81], [0.0, 4.75, 18.45], [2.69, 1.01, 18.45], [2.19, 4.67, 18.45], [4.87, 1.09, 18.45], [2.7, 3.81, 20.1], [0.01, 1.96, 20.1], [4.57, 3.65, 20.1], [1.89, 2.11, 20.1], [5.33, 4.76, 21.78], [2.68, 1.06, 21.76], [2.15, 4.64, 21.72], [4.86, 1.1, 21.73], [2.63, 3.8, 23.4], [0.0, 1.95, 23.35], [4.52, 3.6, 23.41], [1.88, 2.04, 23.5], [5.25, 4.79, 25.07], [2.65, 0.85, 25.13], [1.97, 4.79, 24.85], [4.82, 0.89, 24.91], [2.76, 9.35, 7.24], [0.07, 7.94, 7.24], [4.51, 9.43, 6.92], [1.82, 7.86, 6.92], [5.34, 10.55, 8.51], [2.66, 6.74, 8.51], [2.15, 10.43, 8.63], [4.83, 6.86, 8.63], [2.7, 9.56, 10.26], [0.02, 7.73, 10.26], [4.59, 9.44, 10.22], [1.9, 7.85, 10.22], [0.0, 10.51, 11.88], [2.69, 6.78, 11.88], [2.19, 10.43, 11.88], [4.87, 6.86, 11.88], [2.7, 9.57, 13.52], [0.01, 7.72, 13.52], [4.57, 9.41, 13.52], [1.89, 7.87, 13.52], [0.0, 10.51, 15.17], [2.69, 6.78, 15.17], [2.19, 10.43, 15.17], [4.87, 6.86, 15.17], [2.7, 9.57, 16.81], [0.01, 7.72, 16.81], [4.57, 9.41, 16.81], [1.89, 7.87, 16.81], [0.0, 10.51, 18.45], [2.69, 6.78, 18.45], [2.19, 10.43, 18.45], [4.87, 6.86, 18.45], [2.7, 9.57, 20.1], [0.01, 7.72, 20.1], [4.57, 9.41, 20.1], [1.89, 7.87, 20.1], [5.36, 10.5, 21.72], [2.64, 6.77, 21.8], [2.16, 10.44, 21.73], [4.83, 6.86, 21.71], [2.64, 9.57, 23.37], [5.3, 7.7, 23.4], [4.51, 9.43, 23.37], [1.81, 7.9, 23.44], [5.15, 10.7, 24.91], [2.59, 6.8, 25.15], [2.02, 10.47, 24.96], [4.67, 6.78, 24.88], [2.76, 15.11, 7.24], [0.07, 13.7, 7.24], [4.51, 15.19, 6.92], [1.82, 13.62, 6.92], [5.34, 16.31, 8.51], [2.66, 12.5, 8.51], [2.15, 16.2, 8.63], [4.83, 12.62, 8.63], [2.7, 15.32, 10.26], [0.02, 13.49, 10.26], [4.59, 15.2, 10.22], [1.9, 13.61, 10.22], [0.0, 16.27, 11.88], [2.69, 12.54, 11.88], [2.19, 16.19, 11.88], [4.87, 12.62, 11.88], [2.7, 15.33, 13.52], [0.01, 13.48, 13.52], [4.57, 15.18, 13.52], [1.89, 13.63, 13.52], [0.0, 16.27, 15.17], [2.69, 12.54, 15.17], [2.19, 16.19, 15.17], [4.87, 12.62, 15.17], [2.7, 15.33, 16.81], [0.01, 13.48, 16.81], [4.57, 15.18, 16.81], [1.89, 13.63, 16.81], [0.0, 16.27, 18.45], [2.69, 12.54, 18.45], [2.19, 16.19, 18.45], [4.87, 12.62, 18.45], [2.7, 15.33, 20.1], [0.01, 13.48, 20.1], [4.57, 15.18, 20.1], [1.89, 13.63, 20.1], [5.37, 16.3, 21.73], [2.69, 12.52, 21.76], [2.17, 16.26, 21.66], [4.87, 12.6, 21.69], [2.68, 15.4, 23.25], [0.02, 13.49, 23.28], [4.55, 15.19, 23.35], [1.89, 13.7, 23.33], [0.05, 15.92, 25.15], [2.9, 13.39, 25.18], [2.15, 16.06, 24.93], [4.87, 12.75, 24.88], [3.13, 1.0, 46.84], [0.06, 3.43, 46.75], [1.85, 9.37, 44.78], [4.24, 2.34, 45.71], [2.74, 3.28, 44.53], [4.99, 1.25, 44.06], [0.33, 5.39, 43.89], [2.81, 7.46, 43.57], [4.05, 4.11, 42.54], [1.37, 6.46, 42.5], [0.03, 7.57, 41.44], [2.41, 5.38, 41.12], [3.01, 1.06, 40.96], [0.03, 3.19, 40.66], [1.37, 8.47, 39.57], [4.05, 2.12, 39.57], [2.7, 3.19, 38.47], [5.1, 1.05, 38.18], [0.32, 5.38, 38.02], [2.72, 7.51, 37.72], [4.05, 4.15, 36.63], [1.37, 6.44, 36.63], [0.02, 7.51, 35.53], [2.41, 5.38, 35.24], [3.01, 1.06, 35.07], [0.03, 3.19, 34.78], [1.37, 8.47, 33.69], [4.05, 2.12, 33.68], [2.7, 3.19, 32.59], [5.09, 1.04, 32.31], [0.32, 5.3, 32.15], [2.69, 7.45, 31.86], [4.05, 4.13, 30.74], [1.31, 6.4, 30.77], [5.36, 7.43, 29.64], [2.37, 5.33, 29.36], [2.93, 0.72, 28.0], [0.1, 2.73, 29.22], [1.56, 7.81, 27.66], [4.27, 2.26, 27.65], [3.24, 3.64, 26.5], [0.3, 1.35, 26.31], [3.13, 9.65, 46.84], [0.06, 12.07, 46.75], [1.85, 0.72, 44.78], [4.24, 10.98, 45.71], [2.74, 11.92, 44.53], [4.99, 9.89, 44.06], [0.33, 14.04, 43.89], [2.81, 16.1, 43.57], [4.05, 12.76, 42.54], [1.37, 15.1, 42.5], [0.03, 16.21, 41.44], [2.41, 14.02, 41.12], [3.01, 9.7, 40.96], [0.03, 11.83, 40.66], [1.37, 17.11, 39.57], [4.05, 10.76, 39.57], [2.7, 11.83, 38.47], [5.1, 9.7, 38.18], [0.32, 14.02, 38.02], [2.72, 16.15, 37.72], [4.05, 12.79, 36.63], [1.37, 15.08, 36.63], [0.02, 16.15, 35.53], [2.41, 14.02, 35.24], [3.01, 9.7, 35.07], [0.03, 11.83, 34.78], [1.37, 17.11, 33.69], [4.05, 10.76, 33.68], [2.7, 11.83, 32.59], [5.09, 9.7, 32.29], [0.36, 13.91, 31.84], [2.73, 16.08, 31.84], [3.93, 12.69, 30.64], [1.34, 15.23, 30.63], [0.24, 16.62, 29.72], [2.42, 14.17, 29.17], [2.51, 9.78, 29.32], [4.93, 12.0, 28.47], [4.26, 15.75, 27.75], [3.63, 10.54, 27.88], [2.13, 11.31, 26.36], [4.56, 9.11, 26.78]], "relaxed_positions_A": [[2.76, 3.59, 7.24], [0.07, 2.18, 7.24], [4.51, 3.67, 6.92], [1.82, 2.1, 6.92], [5.34, 4.79, 8.51], [2.66, 0.98, 8.51], [2.15, 4.67, 8.63], [4.83, 1.09, 8.63], [2.7, 3.79, 10.26], [0.02, 1.97, 10.26], [4.59, 3.68, 10.22], [1.9, 2.08, 10.22], [0.0, 4.75, 11.88], [2.69, 1.01, 11.88], [2.19, 4.67, 11.88], [4.87, 1.09, 11.88], [2.7, 3.81, 13.52], [0.01, 1.96, 13.52], [4.57, 3.65, 13.52], [1.89, 2.11, 13.52], [0.0, 4.75, 15.17], [2.69, 1.01, 15.17], [2.19, 4.67, 15.17], [4.87, 1.09, 15.17], [2.7, 3.81, 16.81], [0.01, 1.96, 16.81], [4.57, 3.65, 16.81], [1.89, 2.11, 16.81], [0.0, 4.75, 18.45], [2.69, 1.01, 18.45], [2.19, 4.67, 18.45], [4.87, 1.09, 18.45], [2.7, 3.81, 20.1], [0.01, 1.96, 20.1], [4.57, 3.65, 20.1], [1.89, 2.11, 20.1], [5.33, 4.75, 21.79], [2.68, 1.07, 21.77], [2.15, 4.65, 21.72], [4.86, 1.1, 21.74], [2.62, 3.81, 23.4], [-0.01, 1.96, 23.36], [4.51, 3.6, 23.43], [1.87, 2.05, 23.5], [5.24, 4.77, 25.11], [2.66, 0.89, 25.16], [1.96, 4.79, 24.84], [4.82, 0.9, 24.92], [2.76, 9.35, 7.24], [0.07, 7.94, 7.24], [4.51, 9.43, 6.92], [1.82, 7.86, 6.92], [5.34, 10.55, 8.51], [2.66, 6.74, 8.51], [2.15, 10.43, 8.63], [4.83, 6.86, 8.63], [2.7, 9.56, 10.26], [0.02, 7.73, 10.26], [4.59, 9.44, 10.22], [1.9, 7.85, 10.22], [0.0, 10.51, 11.88], [2.69, 6.78, 11.88], [2.19, 10.43, 11.88], [4.87, 6.86, 11.88], [2.7, 9.57, 13.52], [0.01, 7.72, 13.52], [4.57, 9.41, 13.52], [1.89, 7.87, 13.52], [0.0, 10.51, 15.17], [2.69, 6.78, 15.17], [2.19, 10.43, 15.17], [4.87, 6.86, 15.17], [2.7, 9.57, 16.81], [0.01, 7.72, 16.81], [4.57, 9.41, 16.81], [1.89, 7.87, 16.81], [0.0, 10.51, 18.45], [2.69, 6.78, 18.45], [2.19, 10.43, 18.45], [4.87, 6.86, 18.45], [2.7, 9.57, 20.1], [0.01, 7.72, 20.1], [4.57, 9.41, 20.1], [1.89, 7.87, 20.1], [5.36, 10.5, 21.73], [2.64, 6.77, 21.8], [2.16, 10.44, 21.74], [4.83, 6.86, 21.72], [2.65, 9.57, 23.37], [5.3, 7.69, 23.41], [4.51, 9.42, 23.37], [1.81, 7.91, 23.45], [5.17, 10.68, 24.92], [2.59, 6.79, 25.14], [2.02, 10.49, 24.96], [4.68, 6.78, 24.9], [2.76, 15.11, 7.24], [0.07, 13.7, 7.24], [4.51, 15.19, 6.92], [1.82, 13.62, 6.92], [5.34, 16.31, 8.51], [2.66, 12.5, 8.51], [2.15, 16.2, 8.63], [4.83, 12.62, 8.63], [2.7, 15.32, 10.26], [0.02, 13.49, 10.26], [4.59, 15.2, 10.22], [1.9, 13.61, 10.22], [0.0, 16.27, 11.88], [2.69, 12.54, 11.88], [2.19, 16.19, 11.88], [4.87, 12.62, 11.88], [2.7, 15.33, 13.52], [0.01, 13.48, 13.52], [4.57, 15.18, 13.52], [1.89, 13.63, 13.52], [0.0, 16.27, 15.17], [2.69, 12.54, 15.17], [2.19, 16.19, 15.17], [4.87, 12.62, 15.17], [2.7, 15.33, 16.81], [0.01, 13.48, 16.81], [4.57, 15.18, 16.81], [1.89, 13.63, 16.81], [0.0, 16.27, 18.45], [2.69, 12.54, 18.45], [2.19, 16.19, 18.45], [4.87, 12.62, 18.45], [2.7, 15.33, 20.1], [0.01, 13.48, 20.1], [4.57, 15.18, 20.1], [1.89, 13.63, 20.1], [5.37, 16.3, 21.73], [2.7, 12.53, 21.77], [2.17, 16.26, 21.67], [4.87, 12.6, 21.69], [2.67, 15.41, 23.26], [0.02, 13.49, 23.29], [4.55, 15.19, 23.36], [1.89, 13.7, 23.35], [0.06, 15.97, 25.14], [2.9, 13.39, 25.2], [2.16, 16.1, 24.93], [4.85, 12.72, 24.88], [3.12, 0.99, 46.84], [0.05, 3.42, 46.75], [1.84, 9.36, 44.78], [4.23, 2.33, 45.71], [2.72, 3.27, 44.53], [4.98, 1.24, 44.06], [0.32, 5.38, 43.89], [2.79, 7.45, 43.57], [4.04, 4.1, 42.54], [1.36, 6.45, 42.5], [0.02, 7.56, 41.44], [2.4, 5.37, 41.12], [3.0, 1.05, 40.96], [0.02, 3.18, 40.66], [1.36, 8.46, 39.57], [4.04, 2.11, 39.57], [2.69, 3.18, 38.47], [5.08, 1.04, 38.18], [0.31, 5.37, 38.01], [2.7, 7.5, 37.72], [4.04, 4.14, 36.63], [1.36, 6.43, 36.63], [0.0, 7.5, 35.53], [2.4, 5.37, 35.24], [3.0, 1.05, 35.07], [0.02, 3.18, 34.78], [1.36, 8.46, 33.69], [4.04, 2.11, 33.68], [2.69, 3.18, 32.59], [5.08, 1.04, 32.31], [0.31, 5.3, 32.18], [2.71, 7.42, 31.9], [4.07, 4.11, 30.73], [1.32, 6.39, 30.8], [5.38, 7.45, 29.68], [2.38, 5.32, 29.38], [2.94, 0.7, 28.04], [0.14, 2.72, 29.23], [1.57, 7.8, 27.65], [4.25, 2.26, 27.68], [3.19, 3.64, 26.55], [0.31, 1.47, 26.3], [3.12, 9.64, 46.84], [0.05, 12.06, 46.75], [1.84, 0.71, 44.78], [4.23, 10.97, 45.71], [2.72, 11.91, 44.53], [4.98, 9.88, 44.06], [0.32, 14.03, 43.89], [2.79, 16.09, 43.57], [4.04, 12.75, 42.54], [1.36, 15.09, 42.5], [0.02, 16.2, 41.44], [2.4, 14.01, 41.12], [3.0, 9.69, 40.96], [0.02, 11.82, 40.66], [1.36, 17.1, 39.57], [4.04, 10.75, 39.57], [2.69, 11.82, 38.47], [5.08, 9.69, 38.18], [0.31, 14.01, 38.01], [2.7, 16.14, 37.72], [4.04, 12.78, 36.63], [1.36, 15.07, 36.63], [0.0, 16.14, 35.53], [2.4, 14.01, 35.24], [3.0, 9.69, 35.07], [0.02, 11.82, 34.78], [1.36, 17.1, 33.69], [4.04, 10.75, 33.68], [2.69, 11.82, 32.59], [5.09, 9.7, 32.28], [0.35, 13.9, 31.88], [2.74, 16.05, 31.88], [3.94, 12.67, 30.64], [1.34, 15.21, 30.66], [0.23, 16.61, 29.77], [2.43, 14.17, 29.2], [2.54, 9.81, 29.34], [4.99, 12.01, 28.5], [4.29, 15.76, 27.75], [3.67, 10.56, 27.89], [2.11, 11.3, 26.38], [4.58, 9.1, 26.79]], "largest_force_eV_per_A": 0.064}, "notes_on_the_results": {"warnings": ["InPS₄'s bare levels, and so the dipole, are those of its partly filled plane, and may be far from a real surface's. So may the line-up, where the crystals hardly bond.", "The joined cell has rearranged, moving an atom of In in InPS₄ by 2.8 Å, and another search could end elsewhere."]}, "run_times": ["structure search with the learned potential PET-MAD and D3 (228 atoms): 698 s on 16 vCPUs (AMD EPYC).", "r²SCAN+rVV10 potentials and edges of a bulk crystal in our DFT code, 2 runs (6 to 8 atoms): 5 to 9 s each on 16 vCPUs (AMD EPYC).", "HSE06 band edges of a bulk crystal in our DFT code, 2 runs (6 to 8 atoms): 9 to 31 s each on 16 vCPUs (AMD EPYC, Intel Xeon).", "r²SCAN+rVV10 relaxation of a slab in our DFT code, 5 runs (84 to 228 atoms): 114 to 1,613 s each on 16 vCPUs (Intel Xeon).", "r²SCAN+rVV10 single point of a slab in our DFT code, 5 runs (84 to 228 atoms): 52 to 551 s each on 16 vCPUs (Intel Xeon)."]}